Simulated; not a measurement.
{"material": "Pmc2₁ ScAlN₂(110) [wurtzite (10-10)] on Pnma Ca₂SiO₄(100)", "family": "junctions of semiconductors and insulators", "design": {"substrate": "Ca2SiO4", "film": "ScAlN2", "fit": 1}, "method": "One abrupt interface between two stoichiometric slabs in vacuum, at 0 K, with the film strained to the substrate. Indices are on the axes of each space group's standard setting. Each crystal was relaxed beforehand in r²SCAN+rVV10 in VASP. The learned potential PET-MAD ranked its faces and endings, and with D3 chose the arrangement, and but for magnetic metals and some other magnets set the film's thinning and inner displacements and each slab's far face, which DFT holds as they are. r²SCAN+rVV10 in our DFT code (PAW, 480 eV, dipole correction) relaxed up to 6 Å on each side of the interface, and the same atoms of each slab alone, for up to three pairs of endings. The values are those of the pair with the highest work of separation less the cost of its two cuts, which is the potential's less what the bare slabs gain in DFT. Band edges are those of the unstrained bulk crystals in HSE06, plus any spin–orbit shift from r²SCAN in VASP, lined up by the atoms' potentials in each slab's middle, and followed to the interface along any field there.", "check_against_measurements": {"summary": "The valence offsets were compared with published measurements on 103 pairs, whatever face was measured, and the conduction offsets on 40, many of them derived from measured gaps. They were 0.91 and 0.93 eV off (root mean square). Half of the valence offsets were within 0.38 eV, but 19 missed by over 1 eV, and the worst by 3.9 eV. Sorted afterwards, those with a face that is said to be made neutral by a partly filled plane, or with a warning of a field, did no better than predicting no change, and those with a gap of over 6 eV were about 1.2 eV off. The work and the dipole are unchecked. About a fifth of the library was added after this comparison: most of its magnets, ordered alloys and semimetals, every crystal of over 24 atoms, and those with Pr, Nd or a noble gas.", "properties": {"valence offset": {"bar": "missed, with a mean error in a change of 0.92 eV, against a bar of 0.35 and 1.76 for predicting no change", "least_change_taken_as_resolved": "0.95 eV"}, "conduction offset": {"bar": "missed, with a mean error in a change of 0.70 eV, against a bar of 0.35 and 1.42 for predicting no change", "least_change_taken_as_resolved": "0.95 eV"}}}, "warnings": ["Only those faces of Ca₂SiO₄ that have small cells were tried, so it may have one of lower energy.", "ScAlN₂ is a small ordered cell, which stands for a crystal whose mixed atoms are usually disordered. Its gap and band edges may differ from a random one's by a few tenths of an eV.", "Nothing tests how far the two crystals would react in time, or whether this interface could be grown. Other faces, endings or oxygen contents can give very different values."], "substrate": {"formula": "Ca2SiO4", "space_group": "Pnma", "lattice_lengths_A": [11.174, 6.745, 5.072], "face": "(100)", "cells_in_the_ending": 1, "outer_planes_before_relaxing": "Ca, O₂ at 0.6 Å, SiO at 1.4 Å, O at 2.0 Å", "on_the_relaxed_bare_face": "each element's outermost atom lies at a depth of 0.0 Å for Ca, 0.3 Å for O and 1.0 Å for Si", "hse06_gap_eV": 5.93, "r2scan_rvv10_gap_without_spin_orbit_coupling_eV": 4.7, "spin_orbit_coupling_included": false, "bare_ionisation_energy_eV": 5.47, "bare_electron_affinity_eV": -0.46}, "film": {"formula": "ScAlN2", "space_group": "Pmc2_1", "lattice_lengths_A": [3.322, 5.916, 4.934], "face": "(110)", "cells_in_the_ending": 1, "outer_planes_before_relaxing": "ScAlN₂, ScAlN₂ at 1.0 Å, ScAlN₂ at 3.0 Å", "on_the_relaxed_bare_face": "each element's outermost atom lies at a depth of 0.0 Å for Sc, 0.1 Å for N and 0.5 Å for Al", "note": "The lattice lengths are the unstrained crystal's, and the bare levels the strained film's.", "hse06_gap_eV": 4.21, "r2scan_rvv10_gap_without_spin_orbit_coupling_eV": 3.37, "spin_orbit_coupling_included": false, "bare_ionisation_energy_eV": 5.13, "bare_electron_affinity_eV": 0.92}, "fit": "1 cell of ScAlN₂(110) on 1 of Ca₂SiO₄(100), with [001] along [001], in 34.2 Å² and 112 atoms; the film is strained by +2.8% and −0.6% in the plane and −0.9% along its normal", "values": {"valence_offset_eV": 1.83, "conduction_offset_eV": 0.11, "work_of_separation_J_per_m2": 2.11, "shortest_distance_across_A": 1.94, "interface_dipole_eV": 1.49, "alignment": "between types I and II, as the two conduction edges are nearly level"}, "standard_errors": {}, "definitions": {"valence_offset_eV": "The film's valence edge less the substrate's.", "conduction_offset_eV": "The film's conduction edge less the substrate's.", "work_of_separation_J_per_m2": "The energy to part the interface into two relaxed slabs, with the film still strained.", "shortest_distance_across_A": "The shortest distance between an atom of the substrate and one of the film.", "interface_dipole_eV": "How far joining raises the film's levels against the substrate's, from where a common vacuum level puts them."}, "search": ["the learned potential PET-MAD, with D3's dispersion, relaxed 32 placings, and has a work of separation of 2.24 J/m² for this one", "Ca₂SiO₄ ends, before relaxing and in one cell of its face, in Ca, O₂ at 0.6 Å, SiO at 1.4 Å, O at 2.0 Å", "ScAlN₂ ends, before relaxing and in one cell of its face, in ScAlN₂, ScAlN₂ at 1.0 Å, ScAlN₂ at 3.0 Å", "ScAlN₂'s indices are on its ordered cell's axes, and its (110) is the (10-10) face of its parent wurtzite"], "other_endings": [], "bonding": "shortest distance across 1.94 Å (Al–O, the film's atom first); contacts within 1.17 times their covalent radii and 0.7 Å of both atoms' shortest: Al–O 2.9 per nm² at 1.94 Å, Sc–O 2.9 per nm² at 2.09 Å, N–Ca 8.8 per nm² at 2.39–2.56 Å, Al–Ca 2.9 per nm² at 2.64 Å", "structure": {"cell_A": [[5.072, 0.0, 0.0], [0.0, 6.745, 0.0], [0.0, 0.0, 56.0]], "symbols": "Ca O O Si O O Ca Ca O O Si O O Ca Ca O O Si O O Ca Ca O O Si O O Ca Ca O O Si O O Ca Ca O O Si O O Ca Ca O O Si O O Ca Ca O O Si O O Ca N Sc Al N N Al Sc N N Sc Al N N Al Sc N N Sc Al N N Al Sc N N Sc Al N N Al Sc N N Sc Al N N Al Sc N N Sc Al N N Al Sc N N Sc Al N N Al Sc N", "substrate_atoms": 56, "positions_from_the_learned_potential_A": [[2.29, 5.06, 7.59], [1.53, 0.31, 7.95], [1.53, 3.06, 7.95], [2.11, 1.69, 8.64], [3.71, 1.69, 8.85], [3.59, 5.06, 9.28], [5.02, 3.32, 9.71], [5.02, 0.05, 9.72], [1.41, 1.69, 10.16], [1.28, 5.06, 10.68], [2.89, 5.06, 10.8], [3.54, 6.36, 11.54], [3.54, 3.75, 11.54], [2.57, 1.69, 12.11], [0.05, 5.06, 12.81], [1.03, 0.37, 13.44], [1.03, 3.0, 13.44], [0.37, 1.69, 14.17], [3.81, 1.69, 14.22], [4.05, 5.06, 14.82], [2.54, 3.37, 15.26], [2.54, 0.0, 15.26], [1.03, 1.69, 15.69], [1.26, 5.06, 16.29], [4.71, 5.06, 16.34], [4.04, 6.37, 17.08], [4.04, 3.74, 17.08], [5.02, 1.69, 17.71], [2.48, 5.06, 18.39], [1.51, 0.37, 19.02], [1.51, 3.0, 19.02], [2.17, 1.69, 19.76], [3.8, 1.69, 19.8], [3.56, 5.06, 20.41], [0.0, 3.37, 20.84], [0.0, 0.0, 20.84], [1.51, 1.69, 21.28], [1.28, 5.06, 21.88], [2.9, 5.06, 21.92], [3.56, 6.37, 22.66], [3.56, 3.74, 22.66], [2.59, 1.69, 23.29], [0.02, 5.05, 23.99], [1.0, 0.36, 24.54], [1.02, 3.01, 24.55], [0.36, 1.69, 25.26], [3.82, 1.69, 25.38], [3.99, 5.02, 26.09], [2.51, 3.4, 26.44], [2.51, 6.71, 26.41], [1.09, 1.69, 26.74], [1.2, 5.05, 27.34], [4.7, 5.1, 27.58], [4.11, 6.51, 28.23], [4.06, 3.81, 28.46], [0.39, 1.85, 28.73], [4.05, 1.38, 48.22], [0.94, 1.44, 48.41], [0.81, 4.87, 47.93], [4.14, 4.97, 48.29], [1.61, 6.45, 47.5], [3.51, 6.51, 47.45], [3.54, 3.23, 47.44], [1.37, 3.21, 47.34], [3.92, 6.49, 45.51], [0.99, 6.57, 45.49], [0.91, 3.22, 45.43], [4.11, 3.34, 45.42], [1.57, 4.79, 44.64], [3.46, 4.88, 44.56], [3.53, 1.59, 44.52], [1.37, 1.63, 44.47], [3.9, 4.86, 42.68], [0.98, 4.9, 42.66], [0.91, 1.6, 42.6], [4.1, 1.69, 42.54], [1.56, 3.15, 41.76], [3.45, 3.24, 41.7], [3.52, 6.69, 41.64], [1.36, 6.73, 41.62], [3.9, 3.25, 39.81], [0.98, 3.28, 39.79], [0.91, 6.73, 39.73], [4.1, 0.07, 39.67], [1.56, 1.54, 38.89], [3.45, 1.62, 38.82], [3.52, 5.07, 38.76], [1.36, 5.11, 38.74], [3.9, 1.63, 36.94], [0.98, 1.67, 36.92], [0.91, 5.11, 36.86], [4.1, 5.2, 36.79], [1.56, 6.66, 36.02], [3.45, 0.01, 35.95], [3.52, 3.45, 35.89], [1.36, 3.49, 35.87], [3.89, 6.73, 34.05], [0.99, 6.74, 34.04], [0.92, 3.48, 34.01], [4.1, 3.55, 33.92], [1.56, 4.99, 33.12], [3.44, 5.1, 33.09], [3.55, 1.8, 33.0], [1.39, 1.87, 33.12], [3.88, 5.07, 31.22], [0.98, 5.06, 31.11], [1.01, 1.83, 31.29], [4.16, 1.92, 30.94], [1.59, 3.27, 30.23], [3.4, 3.52, 30.25], [3.43, 0.06, 30.18], [1.42, 0.24, 30.37]], "relaxed_positions_A": [[2.29, 5.06, 7.59], [1.53, 0.31, 7.95], [1.53, 3.06, 7.95], [2.11, 1.69, 8.64], [3.71, 1.69, 8.85], [3.59, 5.06, 9.28], [5.02, 3.32, 9.71], [5.02, 0.05, 9.72], [1.41, 1.69, 10.16], [1.28, 5.06, 10.68], [2.89, 5.06, 10.8], [3.54, 6.36, 11.54], [3.54, 3.75, 11.54], [2.57, 1.69, 12.11], [0.05, 5.06, 12.81], [1.03, 0.37, 13.44], [1.03, 3.0, 13.44], [0.37, 1.69, 14.17], [3.81, 1.69, 14.22], [4.05, 5.06, 14.82], [2.54, 3.37, 15.26], [2.54, 0.0, 15.26], [1.03, 1.69, 15.69], [1.26, 5.06, 16.29], [4.71, 5.06, 16.34], [4.04, 6.37, 17.08], [4.04, 3.74, 17.08], [5.02, 1.69, 17.71], [2.48, 5.06, 18.39], [1.51, 0.37, 19.02], [1.51, 3.0, 19.02], [2.17, 1.69, 19.76], [3.8, 1.69, 19.8], [3.56, 5.06, 20.41], [0.0, 3.37, 20.84], [0.0, 0.0, 20.84], [1.51, 1.69, 21.28], [1.28, 5.06, 21.88], [2.9, 5.06, 21.92], [3.56, 6.37, 22.66], [3.56, 3.74, 22.66], [2.59, 1.69, 23.29], [0.03, 5.05, 24.0], [1.01, 0.37, 24.54], [1.02, 3.01, 24.54], [0.36, 1.69, 25.26], [3.82, 1.69, 25.38], [3.99, 5.02, 26.08], [2.51, 3.4, 26.45], [2.51, 6.71, 26.4], [1.09, 1.69, 26.74], [1.21, 5.05, 27.33], [4.7, 5.1, 27.58], [4.11, 6.52, 28.22], [4.07, 3.81, 28.46], [0.38, 1.85, 28.74], [4.04, 1.38, 48.23], [0.93, 1.43, 48.41], [0.79, 4.86, 47.94], [4.13, 4.96, 48.29], [1.59, 6.44, 47.51], [3.5, 6.5, 47.46], [3.53, 3.22, 47.44], [1.36, 3.2, 47.34], [3.91, 6.48, 45.51], [0.98, 6.56, 45.49], [0.89, 3.21, 45.44], [4.1, 3.33, 45.43], [1.56, 4.78, 44.65], [3.45, 4.87, 44.57], [3.52, 1.58, 44.52], [1.36, 1.62, 44.48], [3.89, 4.85, 42.68], [0.97, 4.89, 42.66], [0.9, 1.59, 42.6], [4.09, 1.68, 42.54], [1.55, 3.14, 41.76], [3.44, 3.23, 41.7], [3.51, 6.68, 41.64], [1.35, 6.72, 41.62], [3.89, 3.24, 39.81], [0.97, 3.28, 39.79], [0.9, 6.72, 39.73], [4.09, 0.06, 39.67], [1.55, 1.53, 38.89], [3.44, 1.62, 38.83], [3.51, 5.06, 38.77], [1.35, 5.1, 38.75], [3.89, 1.62, 36.94], [0.97, 1.66, 36.92], [0.9, 5.1, 36.86], [4.09, 5.19, 36.8], [1.55, 6.66, 36.02], [3.44, -0.0, 35.96], [3.51, 3.44, 35.9], [1.35, 3.48, 35.88], [3.89, 6.73, 34.05], [0.99, 6.74, 34.04], [0.9, 3.48, 34.02], [4.08, 3.54, 33.93], [1.54, 4.99, 33.12], [3.42, 5.1, 33.09], [3.54, 1.8, 32.99], [1.39, 1.87, 33.13], [3.88, 5.07, 31.23], [0.98, 5.06, 31.11], [1.0, 1.83, 31.3], [4.16, 1.91, 30.94], [1.59, 3.27, 30.24], [3.4, 3.52, 30.26], [3.43, 0.05, 30.18], [1.43, 0.23, 30.39]], "largest_force_eV_per_A": 0.033}, "run_times": ["structure search with the learned potential PET-MAD and D3 (112 atoms): 304 s on 16 vCPUs (AMD EPYC).", "r²SCAN+rVV10 potentials and edges of a bulk crystal in our DFT code, 2 runs (8 to 28 atoms): 4 to 15 s each on 16 vCPUs (AMD EPYC).", "HSE06 band edges of a bulk crystal in our DFT code (28 atoms): 21 s on 60 vCPUs (AMD EPYC).", "HSE06 band edges of a bulk crystal in our DFT code (8 atoms): 5 s on 16 vCPUs (AMD EPYC).", "r²SCAN+rVV10 relaxation of a slab in our DFT code, 3 runs (56 to 112 atoms): 74 to 150 s each on 16 vCPUs (AMD EPYC, Intel Xeon).", "r²SCAN+rVV10 single point of a slab in our DFT code, 3 runs (56 to 112 atoms): 29 to 225 s each on 16 vCPUs (AMD EPYC, Intel Xeon)."]}